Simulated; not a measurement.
{"property": "nucleation of a metal on a surface: a small cluster, flat against heaped", "metal": "Al", "atoms": 3, "substrate": "Pt(111)", "series": ["Al clusters on Pt(111), by the number of atoms", "Clusters of 3 atoms on Pt(111), by the metal", "Clusters of 3 Al atoms, by the substrate"], "slab": "The slab was cut from the bulk crystal, and its lowest 32 atoms are held. Its cell has 64 atoms.", "method": "Plane-wave PAW DFT, with a dipole correction, a 3×3 k-mesh and 0.15 eV of Gaussian smearing, from which the energies are extrapolated to none. r²SCAN+rVV10 (cutoff 570 eV) chose the structures. RPBE (420 eV) and PBEsol (420 eV) relaxed those again wherever they give a value, with no wider search. Each of these has its own lattice constant. In the DFT code each final energy had a search for lower electronic states with collinear spins, which doesn't try every magnetic order. There is no spin–orbit, zero-point or thermal term, and no vibrations were calculated. The free atom is in each method's lowest state, which needn't be the real atom's.", "search": "The learned potentials PET-MAD-S v1.6.0 and PET-OMat-S v1.0.0 (with D3) relaxed 200 random, grown and altered starts, and any that split or came within 4.3 Å of its periodic image was dropped. r²SCAN+rVV10 at 450 eV on a 2×2 k-mesh shifted off Γ began to relax 8 of their low structures, and went on with 5, of which 2 had the full settings. A potential also chose some of the relaxations' steps, but every structure here ends on DFT's own forces (at most 0.06 eV/Å, or 0.08 in the other relaxed methods).", "definitions": "A cluster is heaped if an atom sits on top of others, or stands over 1.2 Å above one and clearly further from the slab, so an upright one counts. Any other is called flat, and can be tilted, puckered or even three-dimensional. Either may be a saddle. One under which a bond of the slab has parted counts apart, as reacted. Reactions, alloying and defects weren't searched for. But for their difference, the energies are of the lower of flat and heaped, and a positive binding is a gain.", "known_errors": "This method missed our own marks against measurements. In r²SCAN+rVV10, dimers' binding on metals had a median error of 47% (0.09 eV; always guessing the measured median gives 34%), too strong in 6 of 14, with the right sign in 10 of 11 changes over 0.1 eV. Lone atoms' binding, nearly all on metals, had a median error of 26% (0.53 eV; always guessing the measured median gives 15%), too strong in 21 of 26, with the right sign in 48 of 62 changes over 0.1 eV. Whether the flat cluster of six is the lower gave the observed wetting in 50 of 59 pairs, and wrongly said 'wets' in 9 and 'does not wet' in 0, while guessing that metals alone are wetted gets 50. No nitride, silica or passivated face was among these. A search of twice the effort from another seed, on 25 random pairs of this sort, ended over 0.1 eV lower for 8 of 129 structures and as much higher for 1 (by at most 1.2 eV, or 11% of that one's binding against free atoms). It found 6 forms that the first hadn't, and missed 3. With a denser mesh (and a metal one layer thicker) or a wider sheet, the binding per atom of 12 clusters of four against free atoms moved by at most 0.09 eV (2%). Heaped less flat moved by at most 0.11 eV (10% of its mean size), but for one case whose new search missed the lowest heap, by 2.0 eV.", "doubts": ["Some of these results are doubtful; see the notes after them."], "energies_eV": {"binding per atom, against lone adatoms": {"r²SCAN+rVV10": -0.09, "RPBE": -0.07, "PBEsol": -0.07}, "binding of the last atom, against a lone adatom": {"r²SCAN+rVV10": -0.15, "RPBE": -0.1, "PBEsol": -0.1}, "energy per atom over the bulk metal": {"r²SCAN+rVV10": -1.45, "RPBE": -1.2, "PBEsol": -1.31}, "binding per atom, against free atoms": {"r²SCAN+rVV10": 5.19, "RPBE": 4.35, "PBEsol": 5.11}}, "agreement_on_the_sign": {"binding per atom, against lone adatoms": "all 3 methods agree"}, "forms_not_found": {"heaped": "Of the heaped structures that r²SCAN+rVV10 followed, 1 became flat."}, "structures_in_r²SCAN+rVV10": {"surface_cell_ang": [[11.1, 0.0], [5.55, 9.62]], "flat": {"shape": "planar", "raised_atoms": 0, "distances_between_neighbours_ang": [2.84, 2.84, 2.84], "each_atom's_nearest_in_the_slab_ang": ["Pt 2.40, Pt 2.46, Pt 2.46", "Pt 2.40, Pt 2.46, Pt 2.46", "Pt 2.40, Pt 2.46, Pt 2.46"], "heights_over_the_clean_slab's_highest_atom_but_H_ang": [1.88, 1.88, 1.88], "largest_move_of_a_slab_atom_but_H_ang": 0.15, "bader_charge_e": 4.37, "atoms'_Hirshfeld_moments_muB": [0.0, 0.0, 0.0], "moment_of_the_cell_muB": 0.0, "work_function_eV": 4.78, "binding_within_the_cluster_lifted_off_and_frozen_eV": 3.82, "binding_of_that_frozen_cluster_to_the_slab_eV": 11.74, "distance_to_its_periodic_image_ang": 8.3, "atoms_from_its_middle_ang": ["Al 0.00 -1.64 0.00", "Al 1.42 0.82 0.00", "Al -1.42 0.82 0.00"], "nearest_slab_atoms_ang": ["Pt 2.83 1.64 -1.76", "Pt 0.00 -3.27 -1.76", "Pt -2.83 1.64 -1.76", "Pt 0.00 1.70 -1.80", "Pt 1.47 -0.85 -1.80", "Pt -1.47 -0.85 -1.81"]}}, "lone_adatom": {"binding_against_the_free_atom_eV": {"r²SCAN+rVV10": 5.28, "RPBE": 4.42, "PBEsol": 5.18}, "in_r²SCAN+rVV10": {"each_atom's_nearest_in_the_slab_ang": ["Pt 2.39, Pt 2.39, Pt 2.39"], "heights_over_the_clean_slab's_highest_atom_but_H_ang": [1.77], "largest_move_of_a_slab_atom_but_H_ang": 0.11, "bader_charge_e": 1.56, "atoms'_Hirshfeld_moments_muB": [0.0], "moment_of_the_cell_muB": 0.0, "work_function_eV": 5.27}}, "free_atom's_unpaired_electrons": {"r²SCAN+rVV10": 1.0, "RPBE": 1.0, "PBEsol": 1.0}, "bulk_metal_cohesive_energy_eV": {"r²SCAN+rVV10": 3.74, "RPBE": 3.16, "PBEsol": 3.81}, "clean_slab_in_r²SCAN+rVV10": {"work_function_eV": 5.83}, "other_runs": "Those of the lone adatom, the clean slab and the other references are in this pair's record of two atoms, and each smaller cluster's in its own.", "notes_on_the_results": {"doubts": ["The program questioned the state or energy of the lone adatom in r²SCAN+rVV10 (unconfirmed_nonmagnetic_state), the flat cluster of 2 in r²SCAN+rVV10 (unconfirmed_nonmagnetic_state), the flat cluster in r²SCAN+rVV10 (unconfirmed_nonmagnetic_state) and the clean slab in r²SCAN+rVV10 (unconfirmed_nonmagnetic_state)."]}, "run_times": ["search for a cluster's structures on the learned potential PET-MAD-S v1.6.0 (67 atoms): 495 s on 8 vCPUs (AMD EPYC).", "search for a cluster's structures on the learned potential PET-OMat-S v1.0.0 (67 atoms): 218 s on 8 vCPUs (AMD EPYC).", "r²SCAN+rVV10 points of a first look at a cluster (first steps chosen on PET-MAD-S v1.6.0, corrected to them), in the DFT code, 2 runs (67 atoms): 108 to 169 s each on 8 vCPUs (Intel Xeon).", "r²SCAN+rVV10 points of a first look at a cluster (first steps chosen on PET-OMat-S v1.0.0, corrected to them), in the DFT code, 6 runs (67 atoms): 117 to 304 s each on 8 vCPUs (AMD EPYC 9755, Intel Xeon).", "r²SCAN+rVV10 points that relax a cluster (first steps chosen on PET-OMat-S v1.0.0, corrected to them), in the DFT code, 3 runs (67 atoms): 85 to 263 s each on 8 vCPUs (AMD EPYC 9755, Intel Xeon).", "r²SCAN+rVV10 points that relax a cluster, with the search for lower states (first steps chosen on PET-MAD-S v1.6.0, corrected to them), in the DFT code, 2 runs (67 atoms): 2,380 to 5,235 s each on 16 vCPUs (Intel Xeon, Intel Xeon 6975P-C).", "RPBE points that relax a cluster, with the search for lower states (first steps chosen on PET-MAD-S v1.6.0, corrected to them), in the DFT code (67 atoms): 753 s on 16 vCPUs (Intel Xeon).", "PBEsol points that relax a cluster, with the search for lower states (first steps chosen on PET-MAD-S v1.6.0, corrected to them), in the DFT code (67 atoms): 452 s on 16 vCPUs (AMD EPYC 9755).", "r²SCAN+rVV10 single points of a cluster lifted off its slab, with the search for lower states, in the DFT code (3 atoms): 682 s on 8 vCPUs (AMD EPYC 9755)."]}